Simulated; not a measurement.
{"material": "F-43m GaAs(110) on P2₁/m In₆S₇(100)", "family": "junctions of semiconductors and insulators", "design": {"substrate": "In6S7", "film": "GaAs", "fit": 1}, "method": "One abrupt interface between two stoichiometric slabs in vacuum, at 0 K, with the film strained to the substrate. Indices are on the axes of each space group's standard setting. Each crystal was relaxed beforehand in r²SCAN+rVV10 in VASP. The learned potential PET-MAD ranked its faces and endings, and with D3 chose the arrangement, and but for magnetic metals and some other magnets set the film's thinning and inner displacements and each slab's far face, which DFT holds as they are. r²SCAN+rVV10 in our DFT code (PAW, 480 eV, dipole correction) relaxed up to 6 Å on each side of the interface, and the same atoms of each slab alone, for up to three pairs of endings. The values are those of the pair with the highest work of separation less the cost of its two cuts, which is the potential's less what the bare slabs gain in DFT. Band edges are those of the unstrained bulk crystals in HSE06, plus any spin–orbit shift from r²SCAN in VASP, lined up by the atoms' potentials in each slab's middle, and followed to the interface along any field there.", "check_against_measurements": {"summary": "The valence offsets were compared with published measurements on 103 pairs, whatever face was measured, and the conduction offsets on 40, many of them derived from measured gaps. They were 0.91 and 0.93 eV off (root mean square). Half of the valence offsets were within 0.38 eV, but 19 missed by over 1 eV, and the worst by 3.9 eV. Sorted afterwards, those with a face that is said to be made neutral by a partly filled plane, or with a warning of a field, did no better than predicting no change, and those with a gap of over 6 eV were about 1.2 eV off. The work and the dipole are unchecked. About a fifth of the library was added after this comparison: most of its magnets, ordered alloys and semimetals, every crystal of over 24 atoms, and those with Pr, Nd or a noble gas.", "properties": {"valence offset": {"bar": "missed, with a mean error in a change of 0.92 eV, against a bar of 0.35 and 1.76 for predicting no change", "least_change_taken_as_resolved": "0.95 eV"}, "conduction offset": {"bar": "missed, with a mean error in a change of 0.70 eV, against a bar of 0.35 and 1.42 for predicting no change", "least_change_taken_as_resolved": "0.95 eV"}}}, "known_limit": "Our DFT code often warns that a k-mesh, which is shifted off Γ, lacks the crystal's symmetry. For 107 bulk crystals with that warning, the HSE06 gaps were within 0.1 eV of VASP's. Its effect on the slabs is untested.", "warnings": ["Only those faces of In₆S₇ that have small cells were tried, so it may have one of lower energy.", "Nothing tests how far the two crystals would react in time, or whether this interface could be grown. Other faces, endings or oxygen contents can give very different values."], "caution": "Some of these results are doubtful; see the notes after them.", "substrate": {"formula": "In6S7", "space_group": "P2_1/m", "lattice_lengths_A": [9.13, 3.886, 17.212], "face": "(100)", "cells_in_the_ending": 1, "outer_planes_before_relaxing": "In, S₂ at 0.7 Å, In₂ at 1.7 Å, S₂ at 2.6 Å", "on_the_relaxed_bare_face": "each element's outermost atom lies at a depth of 0.0 Å for S and 0.6 Å for In", "hse06_gap_eV": 0.71, "r2scan_rvv10_gap_without_spin_orbit_coupling_eV": 0.34, "spin_orbit_coupling_included": true, "bare_ionisation_energy_eV": 5.24, "bare_electron_affinity_eV": 4.54}, "film": {"formula": "GaAs", "space_group": "F-43m", "lattice_lengths_A": [5.65, 5.65, 5.65], "face": "(110)", "cells_in_the_ending": 1, "outer_planes_before_relaxing": "GaAs, GaAs at 2.0 Å", "on_the_relaxed_bare_face": "each element's outermost atom lies at a depth of 0.0 Å for As and 0.7 Å for Ga", "note": "The lattice lengths are the unstrained crystal's, and the bare levels the strained film's.", "hse06_gap_eV": 1.31, "r2scan_rvv10_gap_without_spin_orbit_coupling_eV": 1.02, "spin_orbit_coupling_included": true, "bare_ionisation_energy_eV": 5.15, "bare_electron_affinity_eV": 3.84}, "fit": "3 cells of GaAs(110) on 1 of In₆S₇(100), with [1-10] along [010], in 66.9 Å² and 150 atoms; the film is strained by +1.6% and −2.7% in the plane and +0.0% along its normal", "values": {"valence_offset_eV": -0.26, "conduction_offset_eV": 0.34, "work_of_separation_J_per_m2": 0.83, "shortest_distance_across_A": 2.28, "interface_dipole_eV": -0.35, "alignment": "straddling (type I), with the lower conduction edge in In₆S₇ and the higher valence edge in In₆S₇"}, "standard_errors": {}, "definitions": {"valence_offset_eV": "The film's valence edge less the substrate's.", "conduction_offset_eV": "The film's conduction edge less the substrate's.", "work_of_separation_J_per_m2": "The energy to part the interface into two relaxed slabs, with the film still strained.", "shortest_distance_across_A": "The shortest distance between an atom of the substrate and one of the film.", "interface_dipole_eV": "How far joining raises the film's levels against the substrate's, from where a common vacuum level puts them."}, "search": ["the learned potential PET-MAD, with D3's dispersion, relaxed 48 placings of 3 pairs of endings, and has a work of separation of 0.76 J/m² for this one", "In₆S₇ ends, before relaxing and in one cell of its face, in In, S₂ at 0.7 Å, In₂ at 1.7 Å, S₂ at 2.6 Å", "GaAs ends, before relaxing and in one cell of its face, in GaAs, GaAs at 2.0 Å"], "other_endings": ["in the same DFT with In₆S₇ ending in InS₂, In₂ at 1.1 Å, S₂ at 2.0 Å, InS₂ at 2.7 Å, which ranks 0.07 J/m² behind: valence offset +0.15 eV, conduction offset +0.75 eV, dipole +0.39 eV and work of separation 0.81 J/m², with a bare ionisation energy of 4.91 eV for In₆S₇ and As–S nearest across (its joined cell's furthest atom, of S, moved 1.11 Å)", "in the same DFT with In₆S₇ ending in S, InS at 0.8 Å, In₂ at 1.9 Å, S₂ at 2.8 Å (the cut goes through a plane of InS₂, and leaves it partly filled, with S), which ranks 0.13 J/m² behind: valence offset +0.03 eV, conduction offset +0.63 eV, dipole −0.32 eV and work of separation 0.70 J/m², with a bare ionisation energy of 5.50 eV for In₆S₇ and Ga–S nearest across (its joined cell's furthest atom, of S, moved 2.39 Å; less sure, for a rearranged joined cell)"], "bonding": "shortest distance across 2.28 Å (Ga–S, the film's atom first); contacts within 1.17 times their covalent radii and 0.7 Å of both atoms' shortest: Ga–S 3.0 per nm² at 2.28–2.30 Å, As–In 4.5 per nm² at 2.61–2.91 Å, Ga–In 1.5 per nm² at 2.66 Å", "structure": {"cell_A": [[3.886, 0.0, 0.0], [0.0, 17.212, 0.0], [0.0, 0.0, 64.0]], "symbols": "In S S In In S S In S S S In In In In S S S In S S In In S S In In S S In In S S In S S S In In In In S S S In S S In In S S In In S S In In S S In S S S In In In In S S S In S S In In S S In Ga As Ga As Ga As Ga As Ga As Ga As Ga As Ga As Ga As Ga As Ga As Ga As Ga As Ga As Ga As Ga As Ga As Ga As Ga As Ga As Ga As Ga As Ga As Ga As Ga As Ga As Ga As Ga As Ga As Ga As Ga As Ga As Ga As Ga As Ga As Ga As", "substrate_atoms": 78, "positions_from_the_learned_potential_A": [[2.75, 1.84, 7.39], [2.26, 5.09, 6.88], [2.96, 14.37, 7.5], [2.92, 12.34, 8.76], [0.33, 5.2, 8.36], [2.92, 9.79, 8.9], [1.03, 0.16, 9.26], [2.95, 15.68, 9.6], [3.18, 3.33, 9.87], [0.98, 12.49, 10.34], [0.86, 6.58, 10.36], [0.98, 9.93, 10.57], [0.98, 1.92, 11.22], [2.84, 5.45, 11.7], [2.92, 14.37, 12.07], [2.91, 0.89, 12.5], [2.91, 11.96, 12.93], [0.97, 4.01, 12.97], [0.97, 8.78, 13.09], [2.91, 7.22, 13.62], [0.97, 14.93, 13.65], [2.91, 2.61, 14.38], [0.97, 12.51, 14.63], [0.97, 9.98, 15.42], [0.97, 1.33, 15.6], [2.91, 16.22, 15.65], [0.97, 6.64, 16.2], [2.91, 4.32, 16.25], [2.91, 12.89, 16.43], [2.91, 10.36, 17.22], [0.97, 3.04, 17.47], [2.91, 7.93, 18.19], [0.97, 15.64, 18.23], [2.91, 14.09, 18.76], [2.91, 1.64, 18.88], [0.97, 10.9, 18.92], [0.97, 4.76, 19.35], [0.97, 8.52, 19.79], [0.97, 0.13, 20.19], [2.91, 3.64, 20.59], [2.91, 12.46, 20.99], [2.91, 16.22, 21.43], [2.91, 10.08, 21.86], [0.97, 2.12, 21.9], [0.97, 6.89, 22.02], [2.91, 5.34, 22.55], [0.97, 13.05, 22.59], [2.91, 0.73, 23.31], [0.97, 10.62, 23.56], [0.97, 8.09, 24.35], [0.97, 16.66, 24.53], [2.91, 14.34, 24.58], [0.97, 4.76, 25.13], [2.91, 2.43, 25.18], [2.91, 11.0, 25.36], [2.91, 8.47, 26.15], [0.97, 1.16, 26.4], [2.91, 6.05, 27.13], [0.97, 13.76, 27.16], [2.91, 12.2, 27.69], [2.91, 16.97, 27.81], [0.97, 9.02, 27.85], [0.95, 2.9, 28.24], [0.96, 6.6, 28.71], [1.18, 15.56, 29.19], [2.91, 1.75, 29.54], [2.6, 10.5, 29.76], [3.25, 14.39, 30.45], [2.72, 8.18, 30.76], [0.98, 0.52, 30.92], [0.92, 5.17, 31.1], [2.83, 3.51, 31.49], [0.66, 11.11, 31.2], [0.22, 14.14, 32.81], [0.69, 8.8, 32.36], [1.68, 6.45, 33.11], [2.19, 12.65, 33.26], [1.7, 1.79, 33.16], [0.28, 13.63, 56.43], [2.23, 12.4, 57.12], [2.23, 11.18, 54.97], [0.29, 15.46, 54.86], [0.29, 14.02, 52.86], [2.23, 12.55, 52.9], [2.23, 11.16, 50.89], [0.28, 15.45, 50.89], [0.28, 14.03, 48.89], [2.23, 12.58, 48.89], [2.23, 11.16, 46.89], [0.28, 15.45, 46.89], [0.28, 14.03, 44.89], [2.23, 12.58, 44.89], [2.23, 11.16, 42.89], [0.28, 15.45, 42.89], [0.28, 14.03, 40.9], [2.23, 12.58, 40.9], [2.23, 11.15, 38.91], [0.28, 15.44, 38.91], [0.29, 14.11, 36.86], [2.23, 12.65, 36.96], [2.22, 11.2, 35.04], [0.31, 15.69, 34.9], [0.28, 2.15, 56.43], [2.23, 0.93, 57.12], [2.23, 16.92, 54.97], [0.29, 3.98, 54.86], [0.29, 2.54, 52.86], [2.23, 1.08, 52.9], [2.23, 16.9, 50.89], [0.28, 3.97, 50.89], [0.28, 2.56, 48.89], [2.23, 1.1, 48.89], [2.23, 16.9, 46.89], [0.28, 3.97, 46.89], [0.28, 2.56, 44.89], [2.23, 1.1, 44.89], [2.23, 16.9, 42.89], [0.28, 3.97, 42.89], [0.28, 2.56, 40.9], [2.23, 1.1, 40.9], [2.22, 16.87, 38.95], [0.29, 4.0, 38.93], [0.27, 2.56, 36.98], [2.22, 1.13, 37.05], [2.26, 17.14, 34.97], [0.21, 3.64, 34.82], [0.28, 7.89, 56.43], [2.23, 6.67, 57.12], [2.23, 5.44, 54.97], [0.29, 9.72, 54.86], [0.29, 8.28, 52.86], [2.23, 6.81, 52.9], [2.23, 5.43, 50.89], [0.28, 9.71, 50.89], [0.28, 8.3, 48.89], [2.23, 6.84, 48.89], [2.23, 5.43, 46.89], [0.28, 9.71, 46.89], [0.28, 8.3, 44.89], [2.23, 6.84, 44.89], [2.23, 5.43, 42.89], [0.28, 9.71, 42.89], [0.28, 8.3, 40.9], [2.23, 6.84, 40.9], [2.23, 5.45, 38.89], [0.29, 9.67, 38.83], [0.31, 8.22, 36.79], [2.24, 6.75, 36.81], [2.09, 5.14, 34.94], [0.29, 9.74, 34.83]], "relaxed_positions_A": [[2.75, 1.84, 7.39], [2.26, 5.09, 6.88], [2.96, 14.37, 7.5], [2.92, 12.34, 8.76], [0.33, 5.2, 8.36], [2.92, 9.79, 8.9], [1.03, 0.16, 9.26], [2.95, 15.68, 9.6], [3.18, 3.33, 9.87], [0.98, 12.49, 10.34], [0.86, 6.58, 10.36], [0.98, 9.93, 10.57], [0.98, 1.92, 11.22], [2.84, 5.45, 11.7], [2.92, 14.37, 12.07], [2.91, 0.89, 12.5], [2.91, 11.96, 12.93], [0.97, 4.01, 12.97], [0.97, 8.78, 13.09], [2.91, 7.22, 13.62], [0.97, 14.93, 13.65], [2.91, 2.61, 14.38], [0.97, 12.51, 14.63], [0.97, 9.98, 15.42], [0.97, 1.33, 15.6], [2.91, 16.22, 15.65], [0.97, 6.64, 16.2], [2.91, 4.32, 16.25], [2.91, 12.89, 16.43], [2.91, 10.36, 17.22], [0.97, 3.04, 17.47], [2.91, 7.93, 18.19], [0.97, 15.64, 18.23], [2.91, 14.09, 18.76], [2.91, 1.64, 18.88], [0.97, 10.9, 18.92], [0.97, 4.76, 19.35], [0.97, 8.52, 19.79], [0.97, 0.13, 20.19], [2.91, 3.64, 20.59], [2.91, 12.46, 20.99], [2.91, 16.22, 21.43], [2.91, 10.08, 21.86], [0.97, 2.12, 21.9], [0.97, 6.89, 22.02], [2.91, 5.34, 22.55], [0.97, 13.05, 22.59], [2.91, 0.73, 23.31], [0.97, 10.62, 23.56], [0.97, 8.09, 24.35], [0.97, 16.66, 24.53], [2.91, 14.34, 24.58], [0.97, 4.76, 25.13], [2.91, 2.43, 25.18], [2.91, 11.0, 25.36], [2.91, 8.47, 26.15], [0.97, 1.16, 26.4], [2.91, 6.05, 27.13], [0.97, 13.76, 27.16], [2.91, 12.2, 27.69], [2.91, 16.97, 27.81], [0.97, 9.02, 27.85], [0.95, 2.88, 28.25], [0.96, 6.59, 28.71], [1.21, 15.53, 29.17], [2.91, 1.73, 29.55], [2.61, 10.5, 29.75], [3.27, 14.39, 30.44], [2.72, 8.16, 30.74], [0.99, 0.49, 30.91], [0.94, 5.18, 31.11], [2.84, 3.5, 31.49], [0.67, 11.08, 31.21], [0.23, 14.12, 32.81], [0.7, 8.78, 32.34], [1.67, 6.46, 33.14], [2.21, 12.67, 33.29], [1.71, 1.78, 33.16], [0.28, 13.62, 56.44], [2.23, 12.4, 57.13], [2.23, 11.18, 54.98], [0.29, 15.46, 54.87], [0.29, 14.01, 52.88], [2.23, 12.55, 52.91], [2.23, 11.16, 50.9], [0.28, 15.45, 50.9], [0.28, 14.03, 48.9], [2.23, 12.58, 48.9], [2.23, 11.16, 46.9], [0.28, 15.45, 46.9], [0.28, 14.03, 44.9], [2.23, 12.58, 44.9], [2.23, 11.16, 42.91], [0.28, 15.45, 42.91], [0.28, 14.03, 40.91], [2.23, 12.58, 40.91], [2.23, 11.15, 38.92], [0.28, 15.43, 38.91], [0.29, 14.1, 36.85], [2.23, 12.64, 36.97], [2.21, 11.19, 35.04], [0.31, 15.68, 34.9], [0.28, 2.15, 56.44], [2.23, 0.93, 57.13], [2.23, 16.92, 54.98], [0.29, 3.98, 54.87], [0.29, 2.54, 52.88], [2.23, 1.07, 52.91], [2.23, 16.9, 50.9], [0.28, 3.97, 50.9], [0.28, 2.56, 48.9], [2.23, 1.1, 48.9], [2.23, 16.9, 46.9], [0.28, 3.97, 46.9], [0.28, 2.56, 44.9], [2.23, 1.1, 44.9], [2.23, 16.9, 42.91], [0.28, 3.97, 42.91], [0.28, 2.56, 40.91], [2.23, 1.1, 40.91], [2.22, 16.86, 38.96], [0.29, 4.0, 38.94], [0.27, 2.55, 36.98], [2.21, 1.12, 37.06], [2.25, 17.13, 34.97], [0.22, 3.64, 34.83], [0.28, 7.89, 56.44], [2.23, 6.67, 57.13], [2.23, 5.44, 54.98], [0.29, 9.72, 54.87], [0.29, 8.28, 52.88], [2.23, 6.81, 52.91], [2.23, 5.43, 50.9], [0.28, 9.71, 50.9], [0.28, 8.29, 48.9], [2.23, 6.84, 48.9], [2.23, 5.43, 46.9], [0.28, 9.71, 46.9], [0.28, 8.29, 44.9], [2.23, 6.84, 44.9], [2.23, 5.43, 42.91], [0.28, 9.71, 42.91], [0.28, 8.29, 40.91], [2.23, 6.84, 40.91], [2.23, 5.45, 38.9], [0.29, 9.67, 38.84], [0.31, 8.23, 36.79], [2.25, 6.76, 36.83], [2.1, 5.14, 34.95], [0.28, 9.73, 34.82]], "largest_force_eV_per_A": 0.025}, "notes_on_the_results": {"warnings": ["The joined cell has rearranged, moving an atom of S in In₆S₇ by 2.5 Å, and another search could end elsewhere.", "Alone, the slab of In₆S₇ has rearranged, moving an atom of S by 1.4 Å. Its bare levels are that slab's, and the work is measured against it."]}, "run_times": ["structure search with the learned potential PET-MAD and D3 (150 atoms): 372 s on 16 vCPUs (AMD EPYC).", "r²SCAN+rVV10 potentials and edges of a bulk crystal in our DFT code, 2 runs (2 to 26 atoms): 9 to 20 s each on 16 vCPUs (AMD EPYC, Intel Xeon).", "HSE06 band edges of a bulk crystal in our DFT code (26 atoms): 10 s on 60 vCPUs (AMD EPYC).", "HSE06 band edges of a bulk crystal in our DFT code (2 atoms): 11 s on 16 vCPUs (Intel Xeon).", "r²SCAN+rVV10 relaxation of a slab in our DFT code, 7 runs (72 to 150 atoms): 47 to 549 s each on 16 vCPUs (AMD EPYC, Intel Xeon).", "r²SCAN+rVV10 single point of a slab in our DFT code, 7 runs (72 to 150 atoms): 65 to 469 s each on 16 vCPUs (AMD EPYC, Intel Xeon)."]}